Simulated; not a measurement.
{"formula": "Ti4Mn3Ga", "space_group": "P4/mmm", "property": "Bader charges", "method": {"name": "r²SCAN, with Bader's analysis of the density", "program": "our DFT code", "known_error": "In our tests on over 100 crystals, our DFT code's and VASP's mean charges of an element differed by 0.01 e in the median, and by about 0.3 e at most, in perchlorates, where our DFT code's match a calculation with all the electrons."}, "notes": ["Sites are numbered by element in the order of the structure's list, and are given only where an element's atoms differ by 0.05 e or more.", "A Bader charge is not an oxidation state: in a salt it's usually smaller, and in an alloy it also counts how the atoms share the space.", "Our own script averages the atoms' charges, and gives any maximum of the density on a bond between two like atoms of a non-metal or metalloid to those atoms.", "Electrons between the atoms, as in an electride, count as an atom's unless the density has a maximum there.", "The remaining notes are on the crystal's structure and ground state.", "r²SCAN can give a metal moments that are too large, or that the real one lacks, and can choose the wrong order."], "caution": "The crystal's structure or ground state is in some doubt; see the notes after the results.", "structure": {"cell": {"a": 3.045, "c": 12.17}, "sites": [["Ti", "2g", 0, 0, 0.1321], ["Ti", "2g", 0, 0, 0.3631], ["Mn", "1c", 0.5, 0.5, 0], ["Mn", "2h", 0.5, 0.5, 0.2518], ["Ga", "1d", 0.5, 0.5, 0.5]], "relaxed_in": "r²SCAN", "starting_structure": "a guess, made by putting other elements into another crystal's structure, and relaxing or resizing it with learned potentials"}, "values": {"mean_charges_e": {"Ti": 1.13, "Mn": -1.15, "Ga": -1.08}, "charges_of_unlike_sites_e": {"Mn1": -0.97, "Mn2": -1.24}, "mean_basin_volumes_Å3": {"Ti": 10.6, "Mn": 17.2, "Ga": 19.0}}, "ground_state": {"method": "r²SCAN", "program": "our DFT code", "energy_above_hull_meV_per_atom": 7, "magnetic_order": "ferrimagnetic", "kind_of_order_is_decided_in_this_method": false}, "notes_on_the_results": {"notes": ["The remaining notes are on the crystal's structure and ground state.", "The magnetic order is undecided, since the lowest states are too close to rank with confidence."]}, "run_times": {"this_property": ["Our DFT code, r²SCAN single point with Bader charges (8 atoms, 768 k-points, spin-polarised): 92 s on 4 vCPUs (AMD EPYC)."]}}